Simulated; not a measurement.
{"series": "Diffusion of C along interfaces of Co (hcp)", "what_changes": "the liner or cap", "about": "These values are gathered from the members' own records, and the series may have further members that aren't given here. A pair of members is compared in the methods that have both. The methods disagree on it if two put it in opposite orders, each by more than any stated margin, and it's otherwise too close to tell if one is within that margin. Signs are counted likewise. A percentage is null where the mean size is within the margin. Agreement between methods doesn't show that they're right.", "quantities": [{"quantity": "activation energy in the easiest direction, in eV", "methods_and_checks": ["Each activation energy counts from the lowest state in its own cell, so an interface that binds the mover can have a higher one than the crystal and still carry more. H, B, C, N and O were made to travel only as interstitials. Guests weren't tried inside the liner or cap. This sort missed its lab check, of activation energies along wires' interfaces. Differences between liners or caps were off by 0.39 eV, or 128% of their measured size. Real liners and caps are often amorphous, and ours are crystals."], "members": [{"member": "coincidence interface of hcp Co(0001) with N-terminated TiN(111)"}, {"member": "coincidence interface of hcp Co(0001) with Ru(0001)"}, {"member": "coincidence interface of hcp Co(0001) with Ta-terminated WC-type TaN(0001)"}, {"member": "coincidence interface of hcp Co(0001) with Ti-terminated TiN(111)"}, {"member": "coincidence interface of hcp Co(0001) with β-Si3N4(0001)"}]}, {"quantity": "segregation energy of the lowest state, in eV (negative where it's bound)", "methods_and_checks": ["Each activation energy counts from the lowest state in its own cell, so an interface that binds the mover can have a higher one than the crystal and still carry more. H, B, C, N and O were made to travel only as interstitials. Guests weren't tried inside the liner or cap. This sort missed its lab check, of activation energies along wires' interfaces. Differences between liners or caps were off by 0.39 eV, or 128% of their measured size. Real liners and caps are often amorphous, and ours are crystals."], "members": [{"member": "coincidence interface of hcp Co(0001) with N-terminated TiN(111)"}, {"member": "coincidence interface of hcp Co(0001) with Ru(0001)"}, {"member": "coincidence interface of hcp Co(0001) with Ta-terminated WC-type TaN(0001)"}, {"member": "coincidence interface of hcp Co(0001) with Ti-terminated TiN(111)"}, {"member": "coincidence interface of hcp Co(0001) with β-Si3N4(0001)"}]}, {"quantity": "activation energy in the easiest direction less the perfect crystal's, in eV", "methods_and_checks": ["Each activation energy counts from the lowest state in its own cell, so an interface that binds the mover can have a higher one than the crystal and still carry more. H, B, C, N and O were made to travel only as interstitials. Guests weren't tried inside the liner or cap. This sort missed its lab check, of activation energies along wires' interfaces. Differences between liners or caps were off by 0.39 eV, or 128% of their measured size. Real liners and caps are often amorphous, and ours are crystals."], "members": [{"member": "coincidence interface of hcp Co(0001) with N-terminated TiN(111)"}, {"member": "coincidence interface of hcp Co(0001) with Ru(0001)"}, {"member": "coincidence interface of hcp Co(0001) with Ta-terminated WC-type TaN(0001)"}, {"member": "coincidence interface of hcp Co(0001) with Ti-terminated TiN(111)"}, {"member": "coincidence interface of hcp Co(0001) with β-Si3N4(0001)"}]}, {"quantity": "activation energy of that mover's dilute flux in the easiest direction less the perfect crystal's, in eV (with the segregation energy counted)", "methods_and_checks": ["Each activation energy counts from the lowest state in its own cell, so an interface that binds the mover can have a higher one than the crystal and still carry more. H, B, C, N and O were made to travel only as interstitials. Guests weren't tried inside the liner or cap. This sort missed its lab check, of activation energies along wires' interfaces. Differences between liners or caps were off by 0.39 eV, or 128% of their measured size. Real liners and caps are often amorphous, and ours are crystals."], "members": [{"member": "coincidence interface of hcp Co(0001) with N-terminated TiN(111)"}, {"member": "coincidence interface of hcp Co(0001) with Ru(0001)"}, {"member": "coincidence interface of hcp Co(0001) with Ta-terminated WC-type TaN(0001)"}, {"member": "coincidence interface of hcp Co(0001) with Ti-terminated TiN(111)"}, {"member": "coincidence interface of hcp Co(0001) with β-Si3N4(0001)"}]}]}